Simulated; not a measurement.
{"reaction": "WCl6 + AlI3 → WCl5I + AlClI2", "what": "Exchange of ligands in the gas: Cl on W changes places with I on the Al of AlI3.", "about": "One reaction of two uncharged molecules in the gas. The first is a precursor for atomic layer or chemical vapour deposition, a fragment of one or the product of its earlier exchanges, and the other a co-reactant, etchant, by-product or radical that it may meet. Such reactions run where doses overlap, and are only analogues of those on a surface. The reaction was listed by rule, so the same pair may react faster in another way, and its molecules may never have been made. Each is taken as a monomer, though some, such as BH3 and many of Al's, dimerise. Formulas show which atoms are joined, and no multiple bonds.", "method": {"program": "PySCF 2.15.1, in Gaussian basis sets with density fitting. Elements beyond Kr have scalar-relativistic core potentials, and lighter ones no relativity.", "search": "The learned potential OrbMol-v2 searched each molecule's shapes, conformers and spins. It sought the path from random guesses with the bonds half made, and by drawing the free molecules together, and followed each saddle down on both sides. Isomers of one complex are taken to interconvert freely.", "structures": "The lowest few forms of each molecule and the lowest path's saddles were relaxed in ωB97X-D3(BJ), in def2-TZVP with def2-SVP on C and H. So were that path's intermediates, and the reactants' complex and the deepest one where the potential binds them by over 34 kJ/mol, in one whole spin. That functional also gave the harmonic vibrations (by finite differences), the dipoles, the Mayer bond orders and the Hirshfeld charges, whose free atoms are spherical, spin-restricted Hartree–Fock ones.", "energies": "Single points on those structures in def2-TZVPD, with no counterpoise correction. ωB97M-V is the main method, and each molecule has the spin that is lowest in it. Open shells are unrestricted, and so is a singlet saddle, pair's complex or molecule with a partly filled d shell, where ωB97X-D3(BJ) finds that lower. Those states were tested for stability only in that functional, from which the others start. The d⁰ molecules of Cr, Ru and Os were tested too, unless a doubt says otherwise, but are taken as open shells only where all four functionals prefer that by 8 kJ/mol or more, since exact exchange favours it. Other singlet molecules are restricted and untested. r²SCAN has no exact exchange, and usually puts barriers too low. Spin–orbit coupling is left out, but for the levels of free O, OH and halogen atoms, which are from separate first-order PBE0 runs in our DFT code.", "CCSD(T)": "On restricted Hartree–Fock orbitals with a frozen core, in def2-TZVPP, plus MP2's change on going to def2-QZVPP. It isn't extrapolated to a complete basis. Transition metals' outer s and p shells, and the d shells of Ga to Br and In to I, are correlated in these valence bases with no counterpoise correction, which overbinds their saddles and complexes (by up to 26 kJ/mol, or 39%, in a few tests in MP2).", "thermal_terms": "Ideal gases at 1 bar, of rigid rotors with unscaled harmonic vibrations, each in one conformer. The entropy of modes under about 100 cm⁻¹ is damped by Grimme's formula. All the methods share these terms.", "rates": "Transition-state theory from the free reactants over each saddle, with Eckart's tunnelling. That is in series with their meeting, as hard spheres 5 Å across, and with the products' parting, by detailed balance with such a meeting (or for a single product, with its falling apart at kT/h). They're forward rates, in the limit of high pressure, with any complex in a steady state. An error of 10 kJ/mol changes one eightfold at 300 °C. The shared entropies' error can be tenfold too, and isn't in the spread."}, "known_errors": ["Against measurements on small molecules, ωB97M-V missed three of our five marks. Its reaction enthalpies are off by 7 kJ/mol on average (8%) in 27 cases with no transition metal, which passed, and by 20 (24%) in 14 with one, which missed. Its 16 rates of abstraction are off threefold on average, which passed. Its 12 other rates are off twentyfold, and their changes between like cases by 106%, which missed. The worst are its only two of transition metals: Ti(NMe2)4 with NH3 is ten million times too slow, for no known reason, and Fe(CO)4 with H2, which changes spin, 20,000 times too fast. Its 20 activation energies are off by 7 kJ/mol (42%), which missed. In that order CCSD(T), which lacks that Ti case, is off by 6%, 16%, elevenfold, eightfold and 21%. Four more cases have no calculated rate. Nearly all the rates are of silanes and germanes, and none is of Mo, W, Ru, Rh or Ir, nor of an exchange between centres, a silylation, an addition to an oxo or a transfer of O.", "In 47 random cases with a rate, most of them small, a separate search from other random starts gave one over ten times higher in 1 (2%), by 300,000 times, and over ten times lower in 2.", "DFT refines only the potential's lowest saddle for a stage, unless that fails. "], "molecules": {"WCl6": {"spin": "singlet", "reacting_bonds": ["W–Cl 2.27 Å, order 1.17"], "charges_e": ["W +0.57"], "dipole_D": 0.01, "symmetry_number": 24}, "AlI3": {"spin": "singlet", "reacting_bonds": ["Al–I 2.43 Å, order 1.29"], "charges_e": ["Al +0.35"], "dipole_D": 0.01, "symmetry_number": 6}, "WCl5I": {"spin": "singlet", "reacting_bonds": ["W–I 2.61 Å, order 1.24"], "charges_e": ["W +0.53"], "dipole_D": 0.83, "symmetry_number": 4}, "AlClI2": {"spin": "singlet", "reacting_bonds": ["Al–Cl 2.07 Å, order 1.26"], "charges_e": ["Al +0.41"], "dipole_D": 0.55, "symmetry_number": 2}}, "reaction_enthalpy_at_298_K_kJ_mol": {"ωB97M-V": 3.7, "PW6B95-D3(BJ)": -3.2, "PBE0-D3(BJ)": 0.0, "r²SCAN-D4": 0.6, "CCSD(T)": -6.3, "range": "10.0 kJ/mol, of values near zero", "signs": "differ"}, "of_which_zero_point_kJ_mol": -0.6, "reaction_entropy_at_298_K_J_mol_K": 26.7, "ωB97M-V_reaction_free_energy_at_1_bar_kJ_mol": {"100 °C": -6.2, "200 °C": -8.7, "300 °C": -11.3, "400 °C": -13.9}, "paths": [{"whole_spin": "singlet", "tries": 192, "path": "The lowest found. A lower one may exist.", "stages": [{"saddle_between": "the reactants' complex and the products' complex, by descents in DFT", "imaginary_mode_cm-1": "57i", "enthalpy_over_the_free_reactants_at_298_K_kJ_mol": {"ωB97M-V": 11.1, "PW6B95-D3(BJ)": 2.1, "PBE0-D3(BJ)": 9.2, "r²SCAN-D4": 25.2, "range": "23.1 kJ/mol, 194% of their mean size", "signs": "agree"}, "of_which_zero_point_kJ_mol": 3.1, "entropy_at_298_K_J_mol_K": -173.2, "parting": ["W–Cl 2.55 Å, order 0.58", "Al–I 2.48 Å, order 0.99"], "forming": ["W–I 3.73 Å, order 0.29", "Al–Cl 2.29 Å, order 0.64"], "charge_on_the_first_reactants_atoms_e": 0.29, "structure_Å": "W 0.00 0.00 0.00; Cl -1.78 -1.03 0.85; Cl 1.72 -0.43 1.45; Cl -1.85 1.53 -0.86; Cl -0.09 1.76 1.46; Cl 0.72 -2.03 -0.73; Cl 1.08 0.97 -1.67; Al -2.42 1.12 -3.04; I -0.97 2.53 -4.44; I -4.82 1.61 -3.07; I -1.78 -1.28 -3.01"}], "lowest_complexes_found": [{"what": "the products' complex", "enthalpy_over_the_free_reactants_at_298_K_kJ_mol": {"ωB97M-V": -50.4, "PW6B95-D3(BJ)": -68.1, "PBE0-D3(BJ)": -60.6, "r²SCAN-D4": -51.9, "range": "17.7 kJ/mol, 31% of their mean size", "signs": "agree"}, "entropy_at_298_K_J_mol_K": -153.5, "parting": ["W–Cl 4.40 Å, order 0.00", "Al–I 4.51 Å, order 0.00"], "forming": ["W–I 2.57 Å, order 1.41", "Al–Cl 2.11 Å, order 1.12"], "other_bonds_between_the_two": ["Cl–I 4.78 Å, order 0.14", "Cl–Al 2.32 Å, order 0.60"], "charge_on_the_first_reactants_atoms_e": 0.05}, {"what": "the reactants' complex", "enthalpy_over_the_free_reactants_at_298_K_kJ_mol": {"ωB97M-V": -46.7, "PW6B95-D3(BJ)": -60.2, "PBE0-D3(BJ)": -56.6, "r²SCAN-D4": -49.8, "range": "13.5 kJ/mol, 25% of their mean size", "signs": "agree"}, "entropy_at_298_K_J_mol_K": -160.0, "parting": ["W–Cl 2.48 Å, order 0.65", "Al–I 2.47 Å, order 1.13"], "forming": ["W–I 4.65 Å, order 0.04", "Al–Cl 2.34 Å, order 0.58"], "charge_on_the_first_reactants_atoms_e": 0.32}, {"what": "an intermediate with both the old and the new bonds, off the path that was found", "enthalpy_over_the_free_reactants_at_298_K_kJ_mol": {"ωB97M-V": 7.4, "PW6B95-D3(BJ)": 2.3, "PBE0-D3(BJ)": 11.7, "r²SCAN-D4": 35.6, "range": "33.3 kJ/mol, 234% of their mean size", "signs": "agree"}, "entropy_at_298_K_J_mol_K": -164.9, "parting": ["W–Cl 2.69 Å, order 0.50", "Al–I 2.57 Å, order 0.75"], "forming": ["W–I 2.89 Å, order 0.72", "Al–Cl 2.21 Å, order 0.79"], "charge_on_the_first_reactants_atoms_e": 0.02}]}], "rates": {"°C": [100, 200, 300, 400], "log10_rate_constant_cm3_per_molecule_and_s": {"ωB97M-V": [-17.2, -16.8, -16.5, -16.3], "PW6B95-D3(BJ)": [-15.9, -15.8, -15.7, -15.6], "PBE0-D3(BJ)": [-16.9, -16.6, -16.3, -16.2], "r²SCAN-D4": [-19.1, -18.3, -17.8, -17.4], "range": [3.2, 2.5, 2.1, 1.8]}, "ωB97M-V_log10_chance_per_collision": [-7.3, -7.0, -6.8, -6.6], "ωB97M-V_limited_at_300_°C_by": "a saddle", "ωB97M-V_tunnelling_factor_at_the_highest_saddle": [1.0, 1.0, 1.0, 1.0]}, "run_times": ["search over shapes, conformers and spins, with the learned potential OrbMol-v2, 4 runs (4 to 7 atoms): 13 to 29 s each on 4 vCPUs (AMD EPYC).", "ωB97X-D3(BJ) relaxations and vibrations, and single points in four functionals, in PySCF, 4 runs (4 to 7 atoms): 91 to 833 s each on 8 vCPUs (AMD EPYC).", "search for a reaction's path, with the learned potential OrbMol-v2, 2 runs (11 atoms): 269 to 444 s each on 16 vCPUs (AMD EPYC, Intel Xeon).", "ωB97X-D3(BJ) saddle search and vibrations, and single points in four functionals, in PySCF, 2 runs (11 atoms): 6,997 to 18,575 s each on 32 vCPUs (AMD EPYC, Intel Xeon).", "ωB97X-V saddle search and vibrations, and single points in four functionals, in PySCF (11 atoms): 10,339 s on 32 vCPUs (AMD EPYC).", "ωB97X-D3(BJ) relaxation of a complex, its vibrations, and single points in four functionals, in PySCF, 3 runs (11 atoms): 2,703 to 4,421 s each on 32 vCPUs (AMD EPYC, Intel Xeon).", "CCSD(T) in a triple-zeta basis, and MP2 in that and a quadruple-zeta one, in PySCF, 2 runs (7 atoms): 1,409 to 1,834 s each on 16 vCPUs (AMD EPYC, Intel Xeon).", "CCSD(T) in a triple-zeta basis, and MP2 in that and a quadruple-zeta one, in PySCF, 2 runs (4 atoms): 207 to 289 s each on 8 vCPUs (AMD EPYC)."]}